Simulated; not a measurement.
{"subject": "Diffusion of Sb in place of Si, with one Si vacancy, along the (101) twin boundary of NiSi (MnP type)", "series": ["Vacancies, alone or with a guest, diffusing along the (101) twin boundary of NiSi (MnP type), in which the moving element changes", "Diffusion of Sb in place of Si, with one Si vacancy, along grain boundaries of NiSi (MnP type), in which the boundary changes"], "method": "Plane-wave PAW r²SCAN, at a cutoff of 480 eV, with no spin–orbit coupling, zero-point energy, tunnelling or entropy. The periodic cell has 224 sites and one defect, 10.1 Å from its images. Its size is fixed, as are the atoms at its second boundary, 13.3 Å away. The perfect crystal's cell has 96 sites, and meshes that are about as dense. A learned potential proposed the defect's forms and the hops between them, some of several atoms at once, within about 4.5 Å of the boundary. An optimiser of ours then relaxed on r²SCAN's forces the forms that might be lowest, and the forms and saddles of the lowest routes, aiming at 0.03 eV/Å, on 4 k-points and with a Gaussian smearing of 0.25 eV. Those runs had no spin. It passed by those of the host's hops that the potential, corrected by the case's DFT results, put about 0.3 eV or more under their route's top. Hops in which atoms pass from site to site in a ring round the cell, or that take an antisite about half its width from the rest of the defect, were left out. Each relaxed hop was traced from end to end, in steps that move no atom by more than about 1 Å, so a short one may have no points but its ends and its top. No frequencies were calculated. Each energy is a single point on 21 k-points, with a search for lower electronic states, extrapolated from a smearing of 0.15 eV. There the program solves a few k-points and interpolates to the rest, and the search's trials take a coarser mesh. The other methods are such single points on r²SCAN's deciding structures, on 21 k-points, scaled to their own volume of NiSi: PBEsol (360 eV, lengths × 0.9978) and RPBE (360 eV, lengths × 1.0162). Lengths, charges and moments are r²SCAN's. A route is a chain of hops that carries Sb on without end, at least partly along the named direction, and its migration barrier is its highest point over that defect's lowest form. A guest and its vacancy or extra atom travel together, within about half the cell's width, so routes on which they part are left out. Of the host's atoms only Si was sent from site to site, so forms and routes with antisites weren't sought, though any that turned up count. They could raise or lower the barrier. Each migration barrier counts from the lowest state in its own cell, so where the boundary binds the mover it can have a higher one than the crystal and still carry more.", "known_errors": "In random cases without a gap, a second search, twice as hard and on another potential, changed the easiest direction's value by 0.03 eV on average (2% of the mean value), and by over 0.1 eV in 4 of 32, and the other direction's by 0.02 eV on average (1% of the mean value), and by over 0.1 eV in 3 of 32. In tests, mostly of metals' grain boundaries, a new search in a cell of about twice the area changed the easiest direction's value by 0.15 eV on average (8% of the mean value), and by over 0.1 eV in 7 of 12, and the other direction's by 0.13 eV on average (6% of the mean value), and by over 0.1 eV in 3 of 11. One ordered boundary or interface at 0 K isn't a real one, which is more disordered and has many routes. ", "lab_check": "Too few measurements could be compared to pass or fail our migration barriers in conducting compounds. The mean error of r²SCAN was 1.56 eV for 3 loosely measured activation energies of guests in films of TiN (205% of their size, with all of ours too high). Such measurements disagree widely, and a film may have open gaps between its grains.", "clean_boundary": {"method": "r²SCAN", "crystal": "MnP type", "disorientation_deg": 85.01, "energy_J_m2": 0.573, "excess_volume_A": 0.15, "roomiest_hole_radius_A": 2.06, "roomiest_hole_radius_in_the_bulk_A": 1.93, "repeat_in_coincidence_cells": 2, "found_by": "A search of 978 trials on interatomic potentials, ranked by the learned PET-MAD, varied the grains' slide, the boundary's number of atoms and its repeat, at the crystal's composition. r²SCAN relaxed the lowest candidates, and this is the lowest of those that ended soundly, or the simplest that ties with it."}, "in_the_perfect_crystal": [{"defect": "Sb in place of Si, with one Si vacancy", "searched": {"PET-MAD": {"starts": 53, "forms": 22, "paths": 117}, "r²SCAN": {"forms": 5, "paths": 5, "further_tops_looked_at": 1}}, "forms": [{"form": "A", "Sb": {"neighbours_A": {"Ni": [2.39, 2.43, 2.45, 2.48, 2.52, 2.62], "Si": [2.72]}, "next_atom_beyond_those_A": 3.05, "Voronoi_volume_A3": 15.2, "from_the_nearest_Si_site_A": 0.2, "Bader_charge_e": 0.37}, "emptiest_Si_site_before_it_was_emptied": {"neighbours_A": {"Ni": [2.26, 2.31, 2.31, 2.36, 2.39, 2.39], "Si": [2.65, 2.65]}, "next_atom_beyond_those_A": 3.16, "Voronoi_volume_A3": 12.3}, "nearest_atom_to_that_site_now_A": 2.27, "Sb_to_that_A": 2.45, "over_the_lowest_form_eV": {"r²SCAN": 0.0}}, {"form": "B", "Sb": {"neighbours_A": {"Ni": [2.41, 2.43, 2.44, 2.49, 2.49, 2.5]}, "next_atom_beyond_those_A": 2.79, "Voronoi_volume_A3": 14.1, "from_the_nearest_Si_site_A": 0.05, "Bader_charge_e": 0.38}, "emptiest_Si_site_before_it_was_emptied": {"neighbours_A": {"Ni": [2.26, 2.31, 2.31, 2.36, 2.39, 2.39], "Si": [2.65, 2.65]}, "next_atom_beyond_those_A": 3.16, "Voronoi_volume_A3": 12.3}, "nearest_atom_to_that_site_now_A": 2.25, "Sb_to_that_A": 5.64, "over_the_lowest_form_eV": {"r²SCAN": 0.41}}], "main_hops": [{"hop": 1, "between_forms": ["A", "A"], "atoms_that_move_A": [["Sb", 2.26]], "Sb_at_the_top": {"neighbours_A": {"Ni": [2.3, 2.3]}, "next_atom_beyond_those_A": 2.79, "Voronoi_volume_A3": 16.0, "Bader_charge_e": 0.35}, "top_over_its_two_ends_eV": {"r²SCAN": [0.84, 0.84]}, "top_over_the_lowest_form_eV": {"r²SCAN": 0.84}}, {"hop": 2, "between_forms": ["one that isn't listed", "B"], "atoms_that_move_A": [["Si", 2.41]], "Si_at_the_top": {"neighbours_A": {"Ni": [2.14, 2.15]}, "next_atom_beyond_those_A": 2.47, "Voronoi_volume_A3": 14.3, "Bader_charge_e": 0.63}, "top_over_the_lowest_form_eV": {"r²SCAN": 1.41}}, {"hop": 3, "between_forms": ["A", "B"], "atoms_that_move_A": [["Si", 3.13]], "Si_at_the_top": {"neighbours_A": {"Ni": [2.17, 2.17, 2.19, 2.32], "Si": [2.3, 2.53]}, "next_atom_beyond_those_A": 2.89, "Voronoi_volume_A3": 13.1, "Bader_charge_e": 0.47}, "top_over_its_two_ends_eV": {"r²SCAN": [1.48, 1.07]}, "top_over_the_lowest_form_eV": {"r²SCAN": 1.48}}], "lowest_route_in_any_direction": {"hops_in_a_repeat": 14, "repeat_A": 3.35, "highest_hop": 3, "migration_barrier_eV": {"r²SCAN": 1.48, "PBEsol": 1.57, "RPBE": 1.38}}}], "at_the_boundary": [{"defect": "Sb in place of Si, with one Si vacancy", "searched": {"PET-MAD": {"starts": 284, "forms": 382, "paths": 885}, "r²SCAN": {"forms": 29, "paths": 27, "further_tops_looked_at": 44}}, "forms": [{"form": "A", "Sb": {"height_A": 0.07, "neighbours_A": {"Ni": [2.38, 2.41, 2.5, 2.56, 2.61], "Si": [2.75]}, "next_atom_beyond_those_A": 3.09, "Voronoi_volume_A3": 16.6, "from_the_nearest_Si_site_A": 0.21, "Bader_charge_e": 0.33}, "emptiest_Si_site_before_it_was_emptied": {"height_A": 1.82, "neighbours_A": {"Ni": [2.29, 2.31, 2.32, 2.32, 2.44], "Si": [2.66, 2.67, 2.71]}, "next_atom_beyond_those_A": 2.93, "Voronoi_volume_A3": 13.4}, "nearest_atom_to_that_site_now_A": 2.34, "Sb_to_that_A": 2.47, "over_the_lowest_form_eV": {"r²SCAN": 0.0}}, {"form": "B", "Sb": {"height_A": 0.07, "neighbours_A": {"Ni": [2.38, 2.41, 2.51, 2.55, 2.61], "Si": [2.75]}, "next_atom_beyond_those_A": 3.08, "Voronoi_volume_A3": 16.6, "from_the_nearest_Si_site_A": 0.79, "Bader_charge_e": 0.33}, "emptiest_Si_site_before_it_was_emptied": {"height_A": 1.82, "neighbours_A": {"Ni": [2.29, 2.31, 2.32, 2.32, 2.44], "Si": [2.66, 2.67, 2.71]}, "next_atom_beyond_those_A": 2.93, "Voronoi_volume_A3": 13.4}, "nearest_atom_to_that_site_now_A": 2.34, "Sb_to_that_A": 2.47, "over_the_lowest_form_eV": {"r²SCAN": 0.0}}, {"form": "C", "Sb": {"height_A": 0.07, "neighbours_A": {"Ni": [2.38, 2.41, 2.51, 2.56, 2.61], "Si": [2.75]}, "next_atom_beyond_those_A": 3.09, "Voronoi_volume_A3": 16.6, "from_the_nearest_Si_site_A": 0.79, "Bader_charge_e": 0.33}, "emptiest_Si_site_before_it_was_emptied": {"height_A": 1.82, "neighbours_A": {"Ni": [2.29, 2.32, 2.32, 2.32, 2.44], "Si": [2.66, 2.67, 2.71]}, "next_atom_beyond_those_A": 2.93, "Voronoi_volume_A3": 13.4}, "nearest_atom_to_that_site_now_A": 2.34, "Sb_to_that_A": 2.47, "over_the_lowest_form_eV": {"r²SCAN": 0.02}}, {"form": "D", "Sb": {"height_A": 1.6, "neighbours_A": {"Ni": [2.38, 2.39, 2.47, 2.5, 2.69], "Si": [2.82, 2.91]}, "next_atom_beyond_those_A": 2.99, "Voronoi_volume_A3": 16.5, "from_the_nearest_Si_site_A": 0.3, "Bader_charge_e": 0.41}, "emptiest_Si_site_before_it_was_emptied": {"height_A": 0.21, "neighbours_A": {"Ni": [2.29, 2.31, 2.31, 2.36, 2.37], "Si": [2.67, 2.67]}, "next_atom_beyond_those_A": 3.08, "Voronoi_volume_A3": 13.5}, "nearest_atom_to_that_site_now_A": 2.37, "Sb_to_that_A": 2.37, "over_the_lowest_form_eV": {"r²SCAN": 0.3}}, {"form": "E", "Sb": {"height_A": 1.6, "neighbours_A": {"Ni": [2.38, 2.39, 2.47, 2.49, 2.7], "Si": [2.82, 2.91]}, "next_atom_beyond_those_A": 2.99, "Voronoi_volume_A3": 16.5, "from_the_nearest_Si_site_A": 0.3, "Bader_charge_e": 0.41}, "emptiest_Si_site_before_it_was_emptied": {"height_A": 0.3, "neighbours_A": {"Ni": [2.25, 2.3, 2.3, 2.38, 2.38, 2.42, 2.42]}, "next_atom_beyond_those_A": 2.9, "Voronoi_volume_A3": 12.1}, "nearest_atom_to_that_site_now_A": 2.17, "Sb_to_that_A": 2.64, "over_the_lowest_form_eV": {"r²SCAN": 0.3}}, {"form": "F", "Sb": {"height_A": 0.26, "neighbours_A": {"Ni": [2.37, 2.44, 2.44, 2.56, 2.56]}, "next_atom_beyond_those_A": 2.89, "Voronoi_volume_A3": 15.5, "from_the_nearest_Si_site_A": 0.3, "Bader_charge_e": 0.39}, "emptiest_Si_site_before_it_was_emptied": {"height_A": 0.3, "neighbours_A": {"Ni": [2.25, 2.3, 2.3, 2.38, 2.38, 2.42, 2.42]}, "next_atom_beyond_those_A": 2.9, "Voronoi_volume_A3": 12.1}, "nearest_atom_to_that_site_now_A": 2.11, "Sb_to_that_A": 4.12, "over_the_lowest_form_eV": {"r²SCAN": 0.35}}, {"form": "G", "Sb": {"height_A": 0.25, "neighbours_A": {"Ni": [2.42, 2.48, 2.48, 2.49, 2.5]}, "next_atom_beyond_those_A": 2.83, "Voronoi_volume_A3": 15.4, "from_the_nearest_Si_site_A": 0.57, "Bader_charge_e": 0.39}, "emptiest_Si_site_before_it_was_emptied": {"height_A": 0.3, "neighbours_A": {"Ni": [2.25, 2.3, 2.3, 2.38, 2.38, 2.42, 2.42]}, "next_atom_beyond_those_A": 2.9, "Voronoi_volume_A3": 12.1}, "nearest_atom_to_that_site_now_A": 2.16, "Sb_to_that_A": 3.25, "over_the_lowest_form_eV": {"r²SCAN": 0.45}}, {"form": "H", "Sb": {"height_A": 1.67, "neighbours_A": {"Ni": [2.4, 2.41, 2.46, 2.49, 2.65], "Si": [2.84, 2.94, 2.96]}, "next_atom_beyond_those_A": 3.16, "Voronoi_volume_A3": 16.2, "from_the_nearest_Si_site_A": 0.23, "Bader_charge_e": 0.42}, "emptiest_Si_site_before_it_was_emptied": {"height_A": 1.82, "neighbours_A": {"Ni": [2.29, 2.32, 2.32, 2.32, 2.44], "Si": [2.66, 2.67, 2.71]}, "next_atom_beyond_those_A": 2.93, "Voronoi_volume_A3": 13.4}, "nearest_atom_to_that_site_now_A": 2.21, "Sb_to_that_A": 5.11, "host_atoms_well_off_their_sites": 1, "over_the_lowest_form_eV": {"r²SCAN": 0.67}}, {"form": "I", "Sb": {"height_A": 0.29, "neighbours_A": {"Ni": [2.38, 2.4, 2.47, 2.55, 2.56, 2.61, 2.72], "Si": [2.92, 2.97, 2.98]}, "next_atom_beyond_those_A": 3.24, "Voronoi_volume_A3": 14.3, "from_the_nearest_Si_site_A": 0.17, "Bader_charge_e": 0.37}, "emptiest_Si_site_before_it_was_emptied": {"height_A": 0.21, "neighbours_A": {"Ni": [2.29, 2.31, 2.31, 2.36, 2.37], "Si": [2.67, 2.67]}, "next_atom_beyond_those_A": 3.08, "Voronoi_volume_A3": 13.5}, "nearest_atom_to_that_site_now_A": 2.21, "Sb_to_that_A": 3.31, "over_the_lowest_form_eV": {"r²SCAN": 0.69}}, {"form": "J", "Sb": {"height_A": 0.3, "neighbours_A": {"Ni": [2.37, 2.43, 2.44, 2.53, 2.57, 2.58, 2.64], "Si": [2.95, 2.97, 3.0]}, "next_atom_beyond_those_A": 3.37, "Voronoi_volume_A3": 14.2, "from_the_nearest_Si_site_A": 0.04, "Bader_charge_e": 0.41}, "emptiest_Si_site_before_it_was_emptied": {"height_A": 0.21, "neighbours_A": {"Ni": [2.29, 2.31, 2.31, 2.36, 2.37], "Si": [2.67, 2.67]}, "next_atom_beyond_those_A": 3.08, "Voronoi_volume_A3": 13.5}, "nearest_atom_to_that_site_now_A": 2.13, "Sb_to_that_A": 4.61, "over_the_lowest_form_eV": {"r²SCAN": 0.83}}], "main_hops": [{"hop": 1, "between_forms": ["B", "E"], "atoms_that_move_A": [["Sb", 2.17]], "Sb_at_the_top": {"height_A": 0.9, "neighbours_A": {"Ni": [2.27, 2.32]}, "next_atom_beyond_those_A": 2.59, "Voronoi_volume_A3": 18.0, "Bader_charge_e": 0.39}, "top_over_its_two_ends_eV": {"r²SCAN": [0.87, 0.56]}, "top_over_the_lowest_form_eV": {"r²SCAN": 0.87}}, {"hop": 2, "between_forms": ["F", "G"], "atoms_that_move_A": [["Sb", 3.54]], "Sb_at_the_top": {"height_A": 0.14, "neighbours_A": {"Ni": [2.37, 2.37, 2.58, 2.72, 2.73, 2.73], "Si": [2.69, 2.7]}, "next_atom_beyond_those_A": 3.18, "Voronoi_volume_A3": 15.8, "Bader_charge_e": 0.23}, "top_over_its_two_ends_eV": {"r²SCAN": [0.76, 0.66]}, "top_over_the_lowest_form_eV": {"r²SCAN": 1.11}}, {"hop": 3, "between_forms": ["one that isn't listed", "J"], "atoms_that_move_A": [["Si", 2.86]], "Si_at_the_top": {"height_A": 0.57, "neighbours_A": {"Ni": [2.12, 2.13, 2.33, 2.47], "Si": [2.55]}, "next_atom_beyond_those_A": 2.83, "Voronoi_volume_A3": 15.5, "Bader_charge_e": 0.7}, "top_over_the_lowest_form_eV": {"r²SCAN": 1.4}}, {"hop": 4, "between_forms": ["D", "H"], "atoms_that_move_A": [["Si", 2.78]], "Si_at_the_top": {"height_A": 1.52, "neighbours_A": {"Ni": [2.16, 2.27, 2.28, 2.7, 2.81], "Si": [2.46, 2.51, 2.68, 2.82]}, "next_atom_beyond_those_A": 3.12, "Voronoi_volume_A3": 13.7, "Bader_charge_e": 0.41}, "top_over_its_two_ends_eV": {"r²SCAN": [1.1, 0.74]}, "top_over_the_lowest_form_eV": {"r²SCAN": 1.4}}, {"hop": 5, "between_forms": ["one that isn't listed", "one that isn't listed"], "atoms_that_move_A": [["Si", 2.77]], "Si_at_the_top": {"height_A": 1.52, "neighbours_A": {"Ni": [2.16, 2.27, 2.28, 2.7, 2.81], "Si": [2.45, 2.51, 2.67, 2.81]}, "next_atom_beyond_those_A": 3.11, "Voronoi_volume_A3": 13.7, "Bader_charge_e": 0.41}, "top_over_the_lowest_form_eV": {"r²SCAN": 1.4}}, {"hop": 6, "between_forms": ["I", "J"], "atoms_that_move_A": [["Si", 3.47]], "Si_at_the_top": {"height_A": 0.24, "neighbours_A": {"Ni": [2.16, 2.18]}, "next_atom_beyond_those_A": 2.45, "Voronoi_volume_A3": 13.8, "Bader_charge_e": 0.48}, "top_over_its_two_ends_eV": {"r²SCAN": [0.74, 0.6]}, "top_over_the_lowest_form_eV": {"r²SCAN": 1.43}}], "lowest_route_along_[010]": {"hops_in_a_repeat": 16, "repeat_A": {"[010]": 6.69, "[-101]": 0.0}, "highest_hop": 5, "migration_barrier_eV": {"r²SCAN": 1.4, "PBEsol": 1.46, "RPBE": 1.26}}, "lowest_route_along_[-101]": {"hops_in_a_repeat": 26, "repeat_A": {"[010]": 0.0, "[-101]": 7.56}, "highest_hop": 6, "migration_barrier_eV": {"r²SCAN": 1.43, "PBEsol": 1.49, "RPBE": 1.35}}}], "result": {"in the perfect crystal": {"migration_barrier_eV": {"r²SCAN": 1.48, "PBEsol": 1.57, "RPBE": 1.38}}, "along [010]": {"migration_barrier_eV": {"r²SCAN": 1.4, "PBEsol": 1.46, "RPBE": 1.26}}, "along [-101]": {"migration_barrier_eV": {"r²SCAN": 1.43, "PBEsol": 1.49, "RPBE": 1.35}}, "segregation_energy_eV_negative_if_bound": {"r²SCAN": -0.37, "PBEsol": -0.33, "RPBE": -0.35}, "easiest_top_over_the_lowest_state_in_the_perfect_crystal_eV": {"r²SCAN": 1.03, "PBEsol": 1.12, "RPBE": 0.91}, "easiest_direction_less_the_perfect_crystal_eV": {"r²SCAN": -0.08, "PBEsol": -0.12, "RPBE": -0.11}, "agreement": "The methods agree on the sign. In r²SCAN, PBEsol and RPBE the migration barrier is lower along the boundary. They span 0.04 eV, or 33% of the largest.", "with_the_segregation_energy_counted": {"about": "That difference plus the segregation energy is the change in the activation energy of the flux that this defect carries, while it's dilute and in equilibrium with the perfect crystal. A strongly bound one soon fills its sites, and then gains less. Another defect may carry more.", "easiest_direction_less_the_perfect_crystal_eV": {"r²SCAN": -0.45, "PBEsol": -0.45, "RPBE": -0.47}, "agreement": "The methods agree on the sign. In r²SCAN, PBEsol and RPBE that flux has a lower activation energy along the boundary. They span 0.02 eV, or 4% of the largest."}, "log10_rates": {"about": "The common logarithm of (kT/h) exp(−E/kT), per second, with that migration barrier as E. The prefactor is assumed, and entropies and correlation are left out, so it may be off by a few powers of ten. It's for a defect that is already there.", "at_100_C": {"easiest direction": {"r²SCAN": -6.0, "PBEsol": -6.8, "RPBE": -4.1, "spread": 2.7}, "perfect crystal": {"r²SCAN": -7.1, "PBEsol": -8.3, "RPBE": -5.7, "spread": 2.6}}, "at_400_C": {"easiest direction": {"r²SCAN": 2.7, "PBEsol": 2.2, "RPBE": 3.7, "spread": 1.5}, "perfect crystal": {"r²SCAN": 2.1, "PBEsol": 1.4, "RPBE": 2.8, "spread": 1.4}}}}, "structures": {"of": "Sb in place of Si, with one Si vacancy, at the boundary, relaxed in r²SCAN", "cell_A": [[6.6893, 7.5588, 0.0], [-6.6893, 7.5588, 0.0], [0.0, 0.0, 26.6576]], "boundary_at_z_A": 13.33, "symbols": "Ni Ni Ni Ni Ni Ni Ni Ni Ni Ni Ni Ni Ni Ni Ni Ni Ni Ni Ni Ni Ni Ni Ni Ni Si Si Si Si Si Si Si Si Si Si Si Si Si Si Si Si Ni Ni Ni Ni Ni Ni Ni Ni Ni Ni Ni Ni Ni Ni Ni Ni Ni Ni Ni Ni Ni Ni Ni Ni Ni Ni Ni Ni Ni Ni Ni Ni Ni Ni Ni Ni Ni Ni Ni Ni Ni Ni Ni Ni Ni Ni Ni Ni Ni Ni Ni Ni Ni Ni Ni Ni Ni Ni Ni Ni Ni Ni Ni Ni Ni Ni Ni Ni Ni Ni Ni Ni Ni Ni Ni Ni Ni Ni Ni Ni Ni Ni Ni Ni Ni Ni Ni Ni Si Si Si Si Si Si Si Si Si Si Si Si Si Si Si Si Si Si Si Si Si Si Si Si Si Si Si Si Si Si Si Si Si Si Si Si Si Si Si Si Si Si Si Si Si Si Si Si Si Si Si Si Si Si Si Si Si Si Si Si Si Si Si Si Si Si Si Si Si Si Si Si Si Si Si Si Si Si Si Si Si Si Si Si Si Si Si Si Si Si Si Si Si Si Sb", "lowest_form_A": [[0.57, 6.38, 0.34], [4.44, 6.38, 0.34], [0.96, 4.14, 1.7], [4.05, 4.14, 1.7], [2.51, 0.21, 1.78], [5.85, 0.26, 1.91], [5.85, 4.04, 24.75], [2.51, 3.99, 24.88], [0.96, 0.36, 24.96], [4.05, 0.36, 24.96], [4.44, 2.61, 26.31], [0.57, 2.6, 26.31], [0.57, 13.94, 0.34], [4.44, 13.94, 0.34], [0.96, 11.7, 1.7], [4.05, 11.7, 1.7], [2.51, 7.77, 1.78], [5.85, 7.82, 1.91], [5.85, 11.6, 24.75], [2.51, 11.55, 24.88], [0.96, 7.92, 24.96], [4.05, 7.92, 24.96], [4.44, 10.16, 26.31], [0.57, 10.16, 26.31], [2.51, 5.13, 0.21], [5.85, 4.46, 0.3], [0.84, 1.82, 1.82], [4.18, 1.82, 1.82], [0.84, 5.6, 24.84], [4.18, 5.6, 24.84], [5.85, 0.68, 26.36], [2.51, 1.35, 26.45], [2.51, 12.69, 0.21], [5.85, 12.02, 0.3], [0.84, 9.38, 1.82], [4.18, 9.38, 1.82], [0.84, 13.16, 24.84], [4.18, 13.16, 24.84], [5.85, 8.24, 26.36], [2.51, 8.91, 26.45], [0.84, 2.86, 4.02], [4.19, 2.86, 4.03], [2.51, 6.61, 4.13], [5.86, 6.57, 4.14], [4.19, 0.65, 5.45], [0.85, 0.65, 5.45], [5.87, 4.36, 5.5], [2.52, 4.36, 5.54], [4.2, 6.97, 7.79], [0.84, 6.98, 7.82], [5.87, 3.13, 7.86], [2.52, 3.14, 7.87], [0.83, 4.77, 9.18], [4.2, 4.74, 9.2], [5.87, 0.93, 9.29], [2.53, 0.94, 9.28], [0.82, 3.52, 11.42], [4.22, 3.58, 11.54], [5.86, 7.22, 11.54], [2.59, 7.19, 11.61], [2.12, 4.95, 13.01], [6.36, 4.97, 12.9], [6.11, 1.17, 13.66], [2.25, 1.22, 13.66], [5.67, 3.41, 15.0], [2.63, 3.44, 15.04], [4.07, 7.48, 15.24], [0.82, 7.33, 15.25], [5.84, 4.7, 17.44], [2.46, 4.7, 17.39], [4.17, 0.98, 17.46], [0.82, 1.0, 17.48], [2.51, 6.92, 18.8], [5.84, 6.91, 18.81], [0.81, 3.2, 18.85], [4.14, 3.2, 18.89], [2.49, 0.59, 21.12], [5.84, 0.59, 21.16], [0.83, 4.44, 21.2], [4.16, 4.43, 21.22], [5.85, 2.79, 22.52], [2.5, 2.83, 22.53], [0.82, 6.65, 22.63], [4.18, 6.64, 22.64], [0.84, 10.42, 4.02], [4.19, 10.42, 4.02], [2.51, 14.17, 4.13], [5.86, 14.13, 4.14], [4.19, 8.2, 5.44], [0.85, 8.21, 5.46], [5.86, 11.92, 5.49], [2.52, 11.92, 5.53], [4.2, 14.54, 7.77], [0.86, 14.54, 7.8], [5.86, 10.68, 7.86], [2.54, 10.68, 7.85], [0.89, 12.31, 9.16], [4.2, 12.29, 9.18], [5.88, 8.47, 9.28], [2.53, 8.46, 9.28], [0.91, 11.04, 11.4], [4.19, 11.12, 11.54], [5.71, 14.77, 11.62], [2.68, 14.79, 11.62], [2.27, 12.52, 12.98], [6.1, 12.52, 12.99], [6.1, 8.73, 13.68], [2.19, 8.79, 13.66], [5.7, 11.0, 15.04], [2.64, 11.0, 15.04], [4.15, 14.93, 15.12], [0.86, 14.94, 15.24], [5.85, 12.28, 17.36], [2.5, 12.27, 17.36], [4.15, 8.54, 17.5], [0.79, 8.59, 17.47], [2.48, 14.47, 18.78], [5.82, 14.49, 18.8], [0.83, 10.76, 18.85], [4.17, 10.77, 18.89], [2.5, 8.15, 21.12], [5.85, 8.14, 21.16], [0.84, 12.0, 21.21], [4.16, 12.0, 21.2], [5.85, 10.35, 22.52], [2.5, 10.39, 22.53], [0.82, 14.2, 22.64], [4.18, 14.2, 22.63], [0.84, 6.3, 2.58], [4.19, 6.3, 2.58], [5.86, 4.37, 3.19], [2.51, 4.4, 3.32], [2.52, 1.3, 3.83], [5.86, 1.3, 3.88], [4.19, 5.94, 5.68], [0.84, 5.95, 5.69], [4.2, 2.86, 6.29], [0.84, 2.86, 6.29], [5.87, 0.93, 7.02], [2.52, 0.94, 7.02], [5.87, 5.39, 7.64], [2.52, 5.4, 7.65], [0.84, 2.49, 9.44], [4.2, 2.5, 9.49], [4.2, 6.94, 10.03], [0.83, 6.97, 10.13], [5.93, 5.02, 10.7], [2.49, 5.02, 10.76], [5.88, 1.97, 11.5], [2.53, 2.0, 11.49], [0.81, 6.9, 13.03], [4.18, 2.41, 13.53], [0.81, 3.09, 13.64], [2.47, 5.75, 15.26], [2.49, 1.28, 15.92], [5.83, 1.29, 15.9], [0.81, 3.19, 16.53], [4.19, 3.23, 16.66], [4.2, 6.26, 17.15], [0.81, 6.3, 17.24], [2.48, 1.62, 19.01], [5.83, 1.64, 19.03], [2.49, 4.72, 19.64], [5.84, 4.7, 19.66], [0.82, 6.65, 20.36], [4.17, 6.63, 20.37], [0.82, 2.18, 20.97], [4.16, 2.17, 20.99], [5.85, 5.08, 22.78], [2.5, 5.08, 22.83], [2.5, 0.62, 23.34], [5.85, 0.59, 23.46], [0.83, 2.52, 24.08], [4.18, 2.52, 24.07], [0.83, 13.86, 2.58], [4.19, 13.86, 2.58], [5.86, 11.93, 3.19], [2.51, 11.96, 3.31], [2.51, 8.86, 3.83], [5.86, 8.86, 3.88], [4.2, 13.5, 5.67], [0.85, 13.51, 5.68], [4.2, 10.4, 6.28], [0.85, 10.42, 6.29], [5.87, 8.47, 7.02], [2.52, 8.48, 7.02], [5.86, 12.94, 7.62], [2.54, 12.95, 7.62], [0.87, 10.02, 9.42], [4.2, 10.03, 9.48], [4.2, 14.5, 9.99], [0.91, 14.53, 10.09], [5.85, 12.6, 10.75], [2.54, 12.6, 10.74], [5.86, 9.51, 11.5], [2.55, 9.49, 11.48], [0.9, 14.48, 13.05], [4.18, 13.8, 13.14], [4.16, 10.0, 13.54], [0.82, 10.69, 13.66], [2.44, 13.32, 15.16], [5.82, 13.32, 15.16], [2.44, 8.88, 15.94], [5.84, 8.8, 15.92], [0.77, 10.86, 16.51], [4.18, 10.73, 16.66], [4.16, 13.84, 17.16], [0.78, 13.81, 17.17], [2.49, 9.18, 19.02], [5.84, 9.17, 19.03], [2.49, 12.28, 19.62], [5.84, 12.28, 19.63], [0.82, 14.19, 20.36], [4.16, 14.2, 20.36], [0.83, 9.74, 20.97], [4.18, 9.73, 20.99], [5.84, 12.64, 22.78], [2.5, 12.64, 22.83], [2.5, 8.18, 23.35], [5.85, 8.15, 23.47], [0.83, 10.08, 24.07], [4.18, 10.08, 24.08], [4.32, 6.14, 13.26]], "top_of_the_easiest_route_A": [[0.57, 6.38, 0.34], [4.44, 6.38, 0.34], [0.96, 4.14, 1.7], [4.05, 4.14, 1.7], [2.51, 0.21, 1.78], [5.85, 0.26, 1.91], [5.85, 4.04, 24.75], [2.51, 3.99, 24.88], [0.96, 0.36, 24.96], [4.05, 0.36, 24.96], [4.44, 2.61, 26.31], [0.57, 2.6, 26.31], [0.57, 13.94, 0.34], [4.44, 13.94, 0.34], [0.96, 11.7, 1.7], [4.05, 11.7, 1.7], [2.51, 7.77, 1.78], [5.85, 7.82, 1.91], [5.85, 11.6, 24.75], [2.51, 11.55, 24.88], [0.96, 7.92, 24.96], [4.05, 7.92, 24.96], [4.44, 10.16, 26.31], [0.57, 10.16, 26.31], [2.51, 5.13, 0.21], [5.85, 4.46, 0.3], [0.84, 1.82, 1.82], [4.18, 1.82, 1.82], [0.84, 5.6, 24.84], [4.18, 5.6, 24.84], [5.85, 0.68, 26.36], [2.51, 1.35, 26.45], [2.51, 12.69, 0.21], [5.85, 12.02, 0.3], [0.84, 9.38, 1.82], [4.18, 9.38, 1.82], [0.84, 13.16, 24.84], [4.18, 13.16, 24.84], [5.85, 8.24, 26.36], [2.51, 8.91, 26.45], [0.82, 2.87, 4.01], [4.18, 2.87, 4.01], [2.5, 6.61, 4.13], [5.85, 6.58, 4.14], [4.17, 0.67, 5.44], [0.84, 0.66, 5.44], [5.85, 4.38, 5.5], [2.5, 4.38, 5.53], [4.17, 7.01, 7.78], [0.8, 7.0, 7.79], [5.84, 3.16, 7.84], [2.48, 3.17, 7.83], [0.81, 4.78, 9.16], [4.17, 4.82, 9.16], [5.82, 0.96, 9.25], [2.52, 0.93, 9.26], [0.91, 3.56, 11.42], [3.94, 3.68, 11.41], [5.85, 7.27, 11.56], [2.51, 7.27, 11.59], [2.3, 5.04, 13.0], [6.1, 5.04, 13.0], [6.26, 1.04, 13.81], [2.26, 1.15, 13.61], [5.81, 3.3, 15.06], [2.7, 3.51, 15.06], [4.14, 7.35, 15.21], [0.88, 7.28, 15.32], [5.87, 4.68, 17.4], [2.51, 4.68, 17.43], [4.15, 0.93, 17.5], [0.88, 1.0, 17.46], [2.54, 6.9, 18.83], [5.88, 6.9, 18.8], [0.84, 3.19, 18.85], [4.18, 3.18, 18.9], [2.51, 0.57, 21.13], [5.86, 0.57, 21.17], [0.84, 4.43, 21.22], [4.19, 4.42, 21.22], [5.86, 2.79, 22.53], [2.51, 2.83, 22.53], [0.83, 6.64, 22.64], [4.2, 6.64, 22.64], [0.83, 10.43, 4.02], [4.18, 10.43, 4.02], [2.5, 14.17, 4.12], [5.85, 14.14, 4.13], [4.17, 8.22, 5.45], [0.84, 8.23, 5.45], [5.85, 11.93, 5.48], [2.51, 11.93, 5.53], [4.17, 14.55, 7.76], [0.84, 14.55, 7.8], [5.85, 10.7, 7.85], [2.51, 10.7, 7.86], [0.81, 12.35, 9.18], [4.19, 12.29, 9.17], [5.87, 8.51, 9.28], [2.47, 8.5, 9.29], [0.86, 11.17, 11.41], [4.17, 11.14, 11.48], [5.71, 14.67, 11.64], [2.66, 14.76, 11.61], [2.28, 12.53, 12.99], [6.04, 12.48, 13.0], [6.01, 8.71, 13.66], [2.34, 8.73, 13.68], [5.79, 10.98, 15.04], [2.63, 10.99, 15.06], [4.17, 14.89, 15.2], [0.85, 14.93, 15.25], [5.88, 12.24, 17.38], [2.51, 12.23, 17.38], [4.2, 8.51, 17.48], [0.84, 8.54, 17.52], [2.49, 14.45, 18.8], [5.84, 14.46, 18.82], [0.84, 10.74, 18.86], [4.2, 10.74, 18.88], [2.52, 8.13, 21.13], [5.87, 8.14, 21.17], [0.85, 11.98, 21.22], [4.18, 11.98, 21.21], [5.86, 10.35, 22.52], [2.51, 10.38, 22.53], [0.84, 14.2, 22.64], [4.18, 14.2, 22.64], [0.83, 6.3, 2.58], [4.18, 6.3, 2.58], [5.85, 4.37, 3.19], [2.51, 4.41, 3.31], [2.5, 1.31, 3.82], [5.85, 1.31, 3.88], [4.18, 5.96, 5.68], [0.82, 5.96, 5.67], [4.17, 2.87, 6.28], [0.81, 2.87, 6.27], [5.84, 0.95, 7.0], [2.5, 0.95, 7.0], [5.85, 5.42, 7.62], [2.49, 5.44, 7.63], [0.85, 2.5, 9.44], [4.12, 2.56, 9.39], [4.18, 7.01, 10.04], [0.76, 7.0, 10.08], [5.82, 5.08, 10.76], [2.44, 5.18, 10.71], [2.52, 1.93, 11.49], [0.83, 6.8, 13.1], [4.21, 6.82, 13.03], [0.93, 3.09, 13.64], [2.44, 5.73, 15.24], [4.8, 5.19, 14.85], [2.54, 1.3, 15.83], [5.85, 1.21, 15.98], [0.89, 3.2, 16.53], [4.21, 3.13, 16.66], [4.22, 6.24, 17.24], [0.85, 6.25, 17.3], [2.5, 1.6, 19.03], [5.85, 1.6, 19.04], [2.52, 4.7, 19.67], [5.87, 4.68, 19.64], [0.84, 6.63, 20.38], [4.21, 6.62, 20.38], [0.84, 2.17, 20.97], [4.18, 2.15, 20.99], [5.86, 5.08, 22.78], [2.51, 5.08, 22.83], [2.51, 0.62, 23.35], [5.85, 0.58, 23.47], [0.84, 2.52, 24.08], [4.18, 2.52, 24.08], [0.83, 13.86, 2.58], [4.18, 13.86, 2.58], [5.85, 11.93, 3.18], [2.51, 11.97, 3.31], [2.5, 8.86, 3.82], [5.85, 8.86, 3.88], [4.18, 13.51, 5.66], [0.84, 13.52, 5.68], [4.18, 10.42, 6.29], [0.83, 10.43, 6.29], [5.86, 8.49, 7.02], [2.49, 8.5, 7.03], [5.84, 12.96, 7.61], [2.5, 12.96, 7.64], [0.82, 10.08, 9.43], [4.18, 10.03, 9.48], [4.2, 14.49, 9.98], [0.89, 14.55, 10.09], [5.87, 12.56, 10.74], [2.51, 12.62, 10.72], [5.89, 9.58, 11.51], [2.49, 9.57, 11.51], [0.88, 14.46, 13.06], [4.16, 13.9, 13.19], [4.2, 10.22, 13.52], [0.86, 10.65, 13.63], [2.44, 13.3, 15.17], [5.85, 13.3, 15.17], [2.51, 8.84, 15.95], [5.87, 8.8, 15.91], [0.83, 10.75, 16.56], [4.21, 10.72, 16.64], [4.18, 13.79, 17.19], [0.83, 13.81, 17.18], [2.53, 9.17, 19.03], [5.88, 9.16, 19.02], [2.51, 12.25, 19.64], [5.86, 12.25, 19.65], [0.84, 14.17, 20.38], [4.17, 14.18, 20.37], [0.84, 9.71, 20.98], [4.2, 9.72, 20.98], [5.85, 12.64, 22.78], [2.51, 12.63, 22.83], [2.51, 8.18, 23.35], [5.86, 8.15, 23.47], [0.84, 10.08, 24.08], [4.18, 10.08, 24.08], [5.64, 2.03, 11.73]]}, "run_times": ["search for forms and paths on the learned potential PET-MAD (223 atoms): 8,803 s on 16 vCPUs (Intel Xeon).", "r²SCAN relaxations of forms, paths and saddles in the DFT code, 27 runs (223 atoms): 15 to 139 s each on one H100.", "force constants on the learned potential PET-MAD, from which DFT's optimiser starts, 21 runs (223 atoms): 68 to 268 s each on 8 vCPUs (AMD EPYC, Intel Xeon).", "search for forms and paths on the learned potential PET-MAD, 18 runs (95 to 223 atoms): 2 to 598 s each on 8 vCPUs (AMD EPYC, Intel Xeon).", "r²SCAN single point, with a search for lower electronic states, in the DFT code, 16 runs (223 atoms): 55 to 65 s each on one H100.", "PBEsol stresses of the perfect crystal, for its lattice, in the DFT code (8 atoms): 54 s on 16 vCPUs (AMD EPYC).", "PBEsol single point, with a search for lower electronic states, in the DFT code, 6 runs (223 atoms): 28 to 35 s each on one H100.", "RPBE stresses of the perfect crystal, for its lattice, in the DFT code (8 atoms): 49 s on 16 vCPUs (AMD EPYC).", "RPBE single point, with a search for lower electronic states, in the DFT code, 6 runs (223 atoms): 29 to 38 s each on one H100.", "r²SCAN single point, with a search for lower electronic states, in the DFT code (224 atoms): 55 s on one H200.", "PBEsol single point, with a search for lower electronic states, in the DFT code (224 atoms): 27 s on one H200.", "RPBE single point, with a search for lower electronic states, in the DFT code (224 atoms): 39 s on one H200.", "r²SCAN relaxations of forms, paths and saddles in the DFT code, 9 runs (95 atoms): 159 to 625 s each on 8 vCPUs (AMD EPYC, AMD EPYC 9755).", "r²SCAN single point, with a search for lower electronic states, in the DFT code, 6 runs (95 to 96 atoms): 413 to 696 s each on 8 vCPUs (AMD EPYC, AMD EPYC 9755).", "PBEsol single point, with a search for lower electronic states, in the DFT code, 3 runs (95 to 96 atoms): 172 to 284 s each on 8 vCPUs (AMD EPYC, AMD EPYC 9755).", "RPBE single point, with a search for lower electronic states, in the DFT code, 3 runs (95 to 96 atoms): 156 to 269 s each on 8 vCPUs (AMD EPYC, AMD EPYC 9755)."]}